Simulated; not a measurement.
{"formula": "CsAg2AtCl2", "space_group": "P2_1/m", "property": "Bader charges", "method": {"name": "r²SCAN+rVV10, with Bader's analysis of the density", "program": "our DFT code", "known_error": "In our tests on over 100 crystals, our DFT code's and VASP's mean charges of an element differed by 0.01 e in the median, and by about 0.3 e at most, in perchlorates, where our DFT code's match a calculation with all the electrons."}, "notes": ["A Bader charge is not an oxidation state: in a salt it's usually smaller, and in an alloy it also counts how the atoms share the space.", "Our own script averages the atoms' charges, and gives any maximum of the density on a bond between two like atoms of a non-metal or metalloid to those atoms.", "The values leave out spin–orbit coupling.", "The remaining notes are on the crystal's structure and ground state.", "Nearly all the compounds of At from which the hull is built are copies of like elements' compounds, so a missing competing phase is likelier than usual.", "Spin–orbit coupling, left out unless a result names it, is strong in At. In our r²SCAN tests it raised four astatides' formation energies by 0.2 eV per At atom, lowered KAtF₄'s by as much, and narrowed the astatides' gaps by up to 0.9 eV.", "r²SCAN+rVV10 puts Cu's and Ag's filled d levels too high, so such a compound's gap is typically 1 to 2 eV too narrow, and can close.", "With spin–orbit coupling a gap in r²SCAN+rVV10 is usually too narrow, so it needn't be nearer the real one than the gap without."], "structure": {"cell": {"a": 7.523, "b": 5.786, "c": 9.255, "beta": 108.86}, "sites": [["Cs", "2e", 0.1711, 0.25, 0.3783], ["Ag", "4f", 0.3939, 0.5016, 0.8442], ["At", "2e", 0.7545, 0.25, 0.9303], ["Cl", "2e", 0.0938, 0.25, 0.7221], ["Cl", "2e", 0.6358, 0.25, 0.398]], "relaxed_in": "r²SCAN+rVV10", "starting_structure": "a guess, made by putting other elements into another crystal's structure, with its cell estimated from like compounds, by learned potentials and a fit to DFT's volumes"}, "values": {"mean_charges_e": {"Cs": 0.86, "Ag": 0.37, "At": -0.21, "Cl": -0.69}, "mean_basin_volumes_Å3": {"Cs": 38.0, "Ag": 20.6, "At": 48.0, "Cl": 31.6}}, "ground_state": {"method": "r²SCAN+rVV10", "program": "our DFT code", "energy_above_hull_meV_per_atom": 2, "magnetic_order": "none"}, "run_times": {"this_property": ["Our DFT code, r²SCAN+rVV10 single point with Bader charges (12 atoms, 96 k-points): 16 s on 16 vCPUs (Intel Xeon)."]}}